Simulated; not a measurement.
{"property": "segregation of a dopant, solute or vacancy to a planar fault", "host": "WSi2", "host_structure": "C11b", "fault": "stacking fault on (1 1 0), with a shift of 1/4[1 -1 1]", "guest": "Ga on a site of Si", "series": ["Guests on sites of Si at the stacking fault on (1 1 0), with a shift of 1/4[1 -1 1] in C11b WSi2"], "definition": "A segregation energy is that of the cell with the guest at a site, less that with it at the reference, 12.5 Å from the fault's middle. A negative one means that the fault binds the guest.", "method": "r²SCAN, with plane waves and PAW, in a fixed periodic cell of 132 sites, in which the faults lie 25 Å apart and the guest 9.0 Å from its images. The learned potential PET-MAD, which knows no charge, relaxed 15 starts, with the guest or its neighbours pushed off each site. r²SCAN relaxed every atom, from each ideal site, keeping each start's symmetry. The plane waves faded out smoothly about a cutoff of 360 eV, with Gaussian smearing of 0.2 eV, and energies are taken to zero width. It was relaxed on 3×3×1 k-points, and its energy is on 8×8×2. The DFT code's search for lower electronic states ran on each final structure, on the coarser mesh, and included magnetic ones. PBEsol and RPBE repeated the main sites as single points on r²SCAN's structures, at 330 and 330 eV. The structures were scaled by 0.999 for PBEsol and 1.011 for RPBE, which brings the pure host to that functional's own volume. There is no spin–orbit coupling, and no vibration or temperature. Neighbours are listed out to 3.15 Å, or to 1.22 times the nearest one's distance if that is more.", "known_errors": "These segregation energies haven't been checked against measurements. Wider or longer cells, or denser k-meshes, moved the energies of ten substitutional solutes in nonmagnetic elemental metals by 0.005 eV (5%) on average, and at most by 0.02. Larger cells weren't tried in compounds. A search with three times the starts and no symmetry changed one of 13 cases drawn at random, none of them an interstitial, by over 0.01 eV. That was Ni in TiN, by 0.06, which can leave its site in several directions. A metal's expansion is an estimate, corrected by the finer mesh's stress and a guessed stiffness, and can differ by 0.05 Å from its relaxed structure's.", "segregation_energy_on_the_site_nearest_the_fault's_middle_eV": {"r2SCAN": -0.147, "PBEsol": -0.141, "RPBE": -0.132}, "agreement": "The methods agree on the sign. They span 0.015, or 11% of their mean size.", "sites": [{"height_ang": 1.11, "segregation_energy_eV": {"r2SCAN": -0.147, "PBEsol": -0.141, "RPBE": -0.132}, "r2SCAN": {"without_the_guest": {"neighbours_ang": "2 Si at 2.577, 2 W at 2.591, 2 W at 2.609, 1 Si at 2.612, 1 Si at 2.622, 1 Si at 2.634, 1 W at 2.636", "bader_charge_e": -0.04}, "neighbours_ang": "2 Si at 2.580, 1 Si at 2.606, 1 Si at 2.623, 1 W at 2.630, 1 Si at 2.638, 1 W at 2.638, 2 W at 2.648, 1 W at 2.691", "move_off_the_site_ang": 0.01, "bader_charge_e": 0.16, "segregation_on_the_coarser_mesh_eV": -0.151}}, {"height_ang": -3.38, "segregation_energy_eV": {"r2SCAN": -0.037, "PBEsol": -0.037, "RPBE": -0.032}, "r2SCAN": {"without_the_guest": {"neighbours_ang": "1 Si at 2.577, 2 W at 2.603, 3 W at 2.612, 1 Si at 2.612, 1 Si at 2.625, 2 Si at 2.632", "bader_charge_e": -0.04}, "neighbours_ang": "1 Si at 2.578, 1 Si at 2.605, 2 Si at 2.618, 1 Si at 2.626, 1 W at 2.628, 2 W at 2.661, 2 W at 2.665", "move_off_the_site_ang": 0.03, "bader_charge_e": 0.15, "segregation_on_the_coarser_mesh_eV": -0.034}}, {"height_ang": -5.65, "segregation_energy_eV": {"r2SCAN": -0.04}, "r2SCAN": {"without_the_guest": {"neighbours_ang": "1 Si at 2.570, 3 W at 2.608, 2 W at 2.617, 4 Si at 2.631", "bader_charge_e": -0.03}, "neighbours_ang": "1 Si at 2.574, 4 Si at 2.623, 1 W at 2.631, 2 W at 2.662, 1 W at 2.666, 1 W at 2.680", "move_off_the_site_ang": 0.03, "bader_charge_e": 0.16, "segregation_on_the_coarser_mesh_eV": -0.037}}, {"height_ang": -10.19, "segregation_energy_eV": {"r2SCAN": -0.005}, "r2SCAN": {"without_the_guest": {"neighbours_ang": "1 Si at 2.577, 5 W at 2.612, 4 Si at 2.629", "bader_charge_e": -0.04}, "neighbours_ang": "1 Si at 2.580, 4 Si at 2.621, 1 W at 2.628, 2 W at 2.664, 2 W at 2.671", "move_off_the_site_ang": 0.02, "bader_charge_e": 0.16, "segregation_on_the_coarser_mesh_eV": -0.004}}, {"height_ang": 12.46, "role": "the reference", "stands_at_eV": 0.0, "r2SCAN": {"without_the_guest": {"neighbours_ang": "1 Si at 2.577, 5 W at 2.612, 4 Si at 2.628", "bader_charge_e": -0.04}, "neighbours_ang": "1 Si at 2.580, 4 Si at 2.621, 1 W at 2.628, 2 W at 2.664, 2 W at 2.671", "move_off_the_site_ang": 0.02, "bader_charge_e": 0.16}}], "relaxation_volume_at_the_reference_from_the_cell's_pressure_r2SCAN_ang3": 2.5, "clean_fault_r2SCAN": {"energy_mJ_per_m2": 518, "expansion_along_the_normal_ang": -0.06, "volume_for_each_site_ang3": 13.38}, "perfect_crystal_r2SCAN": {"space_group": "I4/mmm (139)", "unstrained_cell_to_which_the_indices_refer": {"a_ang": 3.211, "b_ang": 3.211, "c_ang": 7.804, "alpha": 90.0, "beta": 90.0, "gamma": 90.0}, "bulk_modulus_at_fixed_shape_and_sites_GPa": 237}, "structures_r2SCAN": {"about": "The atoms are those nearest the guest, in Å from it, with z along the fault's normal.", "cell_ang": [[9.029, 0.0, 0.0], [4.46, 7.85, 0.0], [-2.257, 0.0, 24.918]], "at_a_height_of_1.11_ang": ["Ga 0.000 0.000 0.000", "Si -0.032 -1.288 -2.234", "Si 2.235 -1.293 -0.008", "Si 1.119 0.670 2.256", "Si -2.287 -1.284 0.001", "W 2.264 1.338 -0.002", "W -0.036 1.345 -2.269", "Si -0.061 2.637 -0.012", "W -1.166 -0.652 2.286", "W 0.002 -2.648 -0.011", "W -2.330 1.346 -0.002", "Si 2.246 0.010 -2.222", "Si -2.257 0.012 -2.222", "Si 1.100 -1.951 2.246", "Si -1.178 1.963 2.248", "Si 2.198 2.643 -2.235", "W 3.368 -0.646 2.262", "W -2.266 -2.599 -2.240", "Si -1.118 -3.257 2.255", "W 2.261 -2.604 -2.250", "W 1.079 3.284 2.252", "Si -3.407 0.671 2.258", "Si -2.314 2.643 -2.237", "Si 3.339 1.971 2.258", "Si 4.505 0.010 -0.009", "Si -2.231 -3.924 -0.007", "Si -0.037 0.005 4.530", "Si 2.272 -3.921 -0.008", "Si -3.409 -1.955 2.261", "W 1.108 -0.639 -4.498"], "at_the_reference": ["Ga 0.000 0.000 0.000", "Si -2.230 -1.298 0.000", "Si 1.128 0.656 2.273", "Si 1.128 0.657 -2.273", "Si -0.013 2.620 0.000", "Si 2.272 -1.306 0.000", "W 2.272 1.322 0.000", "W 0.010 -2.664 0.000", "W -2.311 1.324 0.000", "W -1.153 -0.671 -2.314", "W -1.153 -0.672 2.314", "Si 1.113 -1.968 -2.260", "Si -1.161 1.939 2.260", "Si -1.161 1.940 -2.260", "Si 1.113 -1.968 2.260", "W 1.094 3.266 2.281", "W 1.094 3.266 -2.281", "W 3.380 -0.663 2.281", "W 3.380 -0.662 -2.281", "Si -1.108 -3.272 -2.271", "Si -1.108 -3.273 2.271", "Si -3.393 0.653 2.271", "Si -3.393 0.654 -2.271", "Si 3.355 1.952 2.270", "Si 3.355 1.953 -2.270", "Si 2.213 3.915 0.000", "Si 4.497 -0.010 0.000", "Si -3.393 -1.974 -2.271", "Si -3.392 -1.975 2.271", "Si -0.023 -0.012 -4.545"]}, "run_times": ["r²SCAN relaxation of the perfect crystal, in the DFT code (3 atoms): 45 s on 8 vCPUs (AMD EPYC).", "a search of a boundary's structures on the learned potential PET-MAD (33 atoms): 40 s on 16 vCPUs (Intel Xeon).", "r²SCAN relaxation of a fault, with single points of it and of the perfect crystal, in the DFT code (33 atoms): 418 s on 16 vCPUs (AMD EPYC).", "a search of a guest's sites and forms on the learned potential PET-MAD (132 atoms): 46 s on 16 vCPUs (AMD EPYC).", "r²SCAN runs of the wide cell without a guest, in the DFT code, 2 runs (132 atoms): 105 to 252 s each on 16 vCPUs (AMD EPYC).", "r²SCAN relaxation and single point of a guest at one site, in the DFT code, 5 runs (132 atoms): 823 to 1,243 s each on 16 vCPUs (AMD EPYC, Intel Xeon, Intel Xeon 6975P-C).", "PBEsol search for the perfect crystal's volume, in the DFT code (3 atoms): 11 s on 8 vCPUs (AMD EPYC).", "PBEsol single points on r²SCAN's structures, in the DFT code, 3 runs (132 atoms): 231 to 350 s each on 16 vCPUs (AMD EPYC, Intel Xeon).", "RPBE search for the perfect crystal's volume, in the DFT code (3 atoms): 21 s on 8 vCPUs (AMD EPYC).", "RPBE single points on r²SCAN's structures, in the DFT code, 3 runs (132 atoms): 354 to 396 s each on 16 vCPUs (Intel Xeon)."]}